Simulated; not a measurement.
{"material": "Cm B₄C(010) on Fm-3m CeO₂(111)", "family": "junctions of semiconductors and insulators", "design": {"substrate": "CeO2", "film": "B4C", "fit": 1}, "method": "One abrupt interface between two stoichiometric slabs in vacuum, at 0 K, with the film strained to the substrate. Indices are on the axes of each space group's standard setting. Each crystal was relaxed beforehand in r²SCAN+rVV10 in VASP. The learned potential PET-MAD ranked its faces and endings, and with D3 chose the arrangement, and but for magnetic metals and some other magnets set the film's thinning and inner displacements and each slab's far face, which DFT holds as they are. r²SCAN+rVV10 in our DFT code (PAW, 480 eV, dipole correction) relaxed up to 6 Å on each side of the interface, and the same atoms of each slab alone, for up to three pairs of endings. The values are those of the pair with the highest work of separation less the cost of its two cuts, which is the potential's less what the bare slabs gain in DFT. Band edges are those of the unstrained bulk crystals in HSE06, plus any spin–orbit shift from r²SCAN in VASP, lined up by the atoms' potentials in each slab's middle, and followed to the interface along any field there.", "check_against_measurements": {"summary": "The valence offsets were compared with published measurements on 103 pairs, whatever face was measured, and the conduction offsets on 40, many of them derived from measured gaps. They were 0.91 and 0.93 eV off (root mean square). Half of the valence offsets were within 0.38 eV, but 19 missed by over 1 eV, and the worst by 3.9 eV. Sorted afterwards, those with a face that is said to be made neutral by a partly filled plane, or with a warning of a field, did no better than predicting no change, and those with a gap of over 6 eV were about 1.2 eV off. The work and the dipole are unchecked. About a fifth of the library was added after this comparison: most of its magnets, ordered alloys and semimetals, every crystal of over 24 atoms, and those with Pr, Nd or a noble gas.", "properties": {"valence offset": {"bar": "missed, with a mean error in a change of 0.92 eV, against a bar of 0.35 and 1.76 for predicting no change", "least_change_taken_as_resolved": "0.95 eV"}, "conduction offset": {"bar": "missed, with a mean error in a change of 0.70 eV, against a bar of 0.35 and 1.42 for predicting no change", "least_change_taken_as_resolved": "0.95 eV"}}}, "warnings": ["B₄C is a small ordered cell, which stands for a crystal whose mixed atoms are usually disordered. Its gap and band edges may differ from a random one's by a few tenths of an eV.", "Real boron carbide's gap is much narrower than any ordered cell's.", "Nothing tests how far the two crystals would react in time, or whether this interface could be grown. Other faces, endings or oxygen contents can give very different values."], "caution": "Some of these results are doubtful; see the notes after them.", "substrate": {"formula": "CeO2", "space_group": "Fm-3m", "lattice_lengths_A": [5.422, 5.422, 5.422], "face": "(111)", "cells_in_the_ending": 1, "outer_planes_before_relaxing": "O, Ce at 0.8 Å, O at 1.6 Å", "on_the_relaxed_bare_face": "each element's outermost atom lies at a depth of 0.0 Å for O and 0.8 Å for Ce", "hse06_gap_eV": 3.48, "r2scan_rvv10_gap_without_spin_orbit_coupling_eV": 2.23, "spin_orbit_coupling_included": true, "bare_ionisation_energy_eV": 7.22, "bare_electron_affinity_eV": 3.74}, "film": {"formula": "B4C", "space_group": "Cm", "lattice_lengths_A": [8.747, 5.592, 5.041], "face": "(010)", "cells_in_the_ending": 1, "outer_planes_before_relaxing": "B₂, B₂ at 0.5 Å, B₄C₃ at 1.4 Å, B₂ at 2.3 Å", "on_the_relaxed_bare_face": "each element's outermost atom lies at a depth of 0.0 Å for B and 1.3 Å for C", "note": "The lattice lengths are the unstrained crystal's, and the bare levels the strained film's.", "hse06_gap_eV": 3.78, "r2scan_rvv10_gap_without_spin_orbit_coupling_eV": 3.19, "spin_orbit_coupling_included": false, "bare_ionisation_energy_eV": 6.03, "bare_electron_affinity_eV": 2.25}, "fit": "2 cells of B₄C(010) on 6 of CeO₂(111), with [101] along [10-1], in 76.4 Å² and 288 atoms; the film is strained by +3.7% and −4.7% in the plane and +0.3% along its normal", "values": {"valence_offset_eV": 1.58, "conduction_offset_eV": 1.89, "work_of_separation_J_per_m2": 2.75, "shortest_distance_across_A": 1.4, "interface_dipole_eV": 0.4, "alignment": "staggered (type II), with the lower conduction edge in CeO₂ and the higher valence edge in B₄C"}, "standard_errors": {}, "definitions": {"valence_offset_eV": "The film's valence edge less the substrate's.", "conduction_offset_eV": "The film's conduction edge less the substrate's.", "work_of_separation_J_per_m2": "The energy to part the interface into two relaxed slabs, with the film still strained.", "shortest_distance_across_A": "The shortest distance between an atom of the substrate and one of the film.", "interface_dipole_eV": "How far joining raises the film's levels against the substrate's, from where a common vacuum level puts them."}, "search": ["the learned potential PET-MAD, with D3's dispersion, relaxed 32 placings of 2 pairs of endings, and has a work of separation of 3.15 J/m² for this one", "CeO₂ ends, before relaxing and in one cell of its face, in O, Ce at 0.8 Å, O at 1.6 Å", "B₄C ends, before relaxing and in one cell of its face, in B₂, B₂ at 0.5 Å, B₄C₃ at 1.4 Å, B₂ at 2.3 Å"], "other_endings": ["in the same DFT with B₄C ending in B, B₂ at 0.5 Å, B at 1.0 Å, B₄C₃ at 1.9 Å (the cut goes through a plane of B₂, and leaves it partly filled, with B), which ranks 0.13 J/m² behind: valence offset +1.13 eV, conduction offset +1.44 eV, dipole +0.69 eV and work of separation 2.32 J/m², with a bare ionisation energy of 6.78 eV for B₄C and B–O nearest across (its joined cell's furthest atom, of B, moved 1.29 Å; less sure, for a field in a slab, next to no gap in the joined cell, states deep in a bare slab's gap, a rearranged joined cell, a rearranged bare slab and the start of a reaction or of mixing)"], "bonding": "shortest distance across 1.40 Å (B–O, the film's atom first); contacts within 1.17 times their covalent radii and 0.7 Å of both atoms' shortest: B–O 6.5 per nm² at 1.40–1.43 Å, B–Ce 5.2 per nm² at 2.88–3.27 Å", "structure": {"cell_A": [[-7.668, 0.0, 0.0], [1.917, -9.961, 0.0], [0.0, 0.0, 50.4]], "symbols": "O Ce O O Ce O O Ce O O Ce O O Ce O O Ce O O Ce O O Ce O O Ce O O Ce O O Ce O O Ce O O Ce O O Ce O O Ce O O Ce O O Ce O O Ce O O Ce O O Ce O O Ce O O Ce O O Ce O O Ce O O Ce O O Ce O O Ce O O Ce O O Ce O O Ce O O Ce O O Ce O O Ce O O Ce O O Ce O O Ce O B B B B B B B B C C C B B B B B B B B B B B B C C C B B B B B B B B B B B B C C C B B B B B B B B B B B B C C C B B B B B B B B B B B B C C C B B B B B B B B B B B B C C C B B B B B B B B B B B B C C C B B B B B B B B B B B B C C C B B B B B B B B B B B B C C C B B B B B B B B B B B B C C C B B B B B B B B B B B B C C C B B B B B B B B B B B B C C C B B B B", "substrate_atoms": 108, "positions_from_the_learned_potential_A": [[-3.83, -6.64, 7.63], [-1.92, -5.53, 8.38], [-3.83, -4.43, 9.18], [-1.92, -5.53, 10.7], [-3.84, -4.43, 11.5], [-3.83, -6.64, 12.27], [-3.83, -4.43, 13.83], [-3.83, -6.64, 14.62], [-1.92, -5.53, 15.4], [-3.83, -6.64, 16.97], [-1.92, -5.53, 17.75], [-3.83, -4.43, 18.53], [-1.94, -5.51, 20.15], [-3.87, -4.4, 20.9], [-3.91, -6.65, 21.69], [-3.96, -4.41, 23.34], [-3.92, -6.7, 23.86], [-2.09, -5.75, 24.87], [-5.75, -3.32, 7.63], [-3.83, -2.21, 8.38], [-5.75, -1.11, 9.18], [-3.83, -2.21, 10.7], [-5.75, -1.1, 11.5], [-5.75, -3.32, 12.27], [-5.75, -1.11, 13.83], [-5.75, -3.32, 14.62], [-3.83, -2.21, 15.4], [-5.75, -3.32, 16.97], [-3.83, -2.21, 17.75], [-5.75, -1.11, 18.53], [-3.8, -2.26, 20.15], [-5.77, -1.13, 20.83], [-5.83, -3.31, 21.76], [-5.68, -1.08, 23.27], [-5.75, -3.22, 24.2], [-3.64, -1.75, 24.98], [0.0, -6.64, 7.63], [-5.75, -5.53, 8.38], [0.0, -4.43, 9.18], [-5.75, -5.53, 10.7], [-0.0, -4.43, 11.5], [0.0, -6.64, 12.27], [-0.0, -4.43, 13.83], [-0.0, -6.64, 14.62], [-5.75, -5.53, 15.4], [-0.0, -6.64, 16.97], [-5.75, -5.53, 17.75], [-0.0, -4.43, 18.53], [-5.74, -5.51, 20.12], [0.03, -4.47, 20.92], [0.03, -6.62, 21.69], [0.17, -4.64, 23.63], [0.01, -6.7, 24.25], [-5.51, -6.27, 25.48], [-1.91, -3.32, 7.63], [0.0, -2.21, 8.38], [-1.92, -1.11, 9.18], [0.0, -2.21, 10.7], [-1.92, -1.1, 11.5], [-1.92, -3.32, 12.27], [-1.92, -1.11, 13.83], [-1.92, -3.32, 14.62], [0.0, -2.21, 15.4], [-1.92, -3.32, 16.97], [-0.0, -2.21, 17.75], [-1.92, -1.11, 18.53], [-0.02, -2.23, 20.1], [-1.87, -1.13, 20.83], [-1.85, -3.34, 21.89], [-1.89, -0.92, 23.22], [-1.91, -3.28, 24.12], [-0.04, -2.2, 24.6], [-1.91, -9.96, 7.63], [0.0, -8.85, 8.38], [-1.92, -7.75, 9.18], [0.0, -8.85, 10.7], [-1.92, -7.75, 11.5], [-3.83, -0.0, 12.27], [-1.92, -7.75, 13.83], [-1.92, -9.96, 14.62], [0.0, -8.85, 15.4], [-1.92, -9.96, 16.97], [-0.0, -8.85, 17.75], [-1.92, -7.75, 18.53], [0.03, -8.86, 20.11], [-1.9, -7.69, 20.8], [-1.92, -9.95, 21.55], [-1.9, -7.7, 23.14], [-1.87, -9.83, 23.7], [-0.67, -8.64, 25.48], [-5.75, -9.96, 7.63], [-3.83, -8.85, 8.38], [-5.75, -7.75, 9.18], [-3.83, -8.85, 10.7], [-5.75, -7.75, 11.5], [-7.67, -0.0, 12.27], [-5.75, -7.75, 13.83], [-5.75, -9.96, 14.62], [-3.83, -8.85, 15.4], [-5.75, -9.96, 16.97], [-3.83, -8.85, 17.75], [-5.75, -7.75, 18.53], [-3.85, -8.84, 20.1], [-5.79, -7.75, 20.84], [-7.6, -0.04, 21.69], [-5.88, -7.88, 23.34], [-7.6, -0.12, 23.97], [-3.73, -8.88, 24.9], [0.29, -6.9, 42.76], [1.33, -8.14, 42.77], [-0.19, -8.39, 42.25], [-5.85, -6.64, 42.23], [-0.83, -6.92, 41.46], [1.11, -9.3, 41.46], [-5.2, -8.15, 41.47], [-3.01, -7.53, 41.73], [0.54, -5.88, 41.44], [-3.75, -8.67, 41.37], [-2.27, -6.39, 41.37], [-5.72, -6.63, 40.53], [-0.3, -8.43, 40.53], [-3.11, -9.35, 40.12], [-2.91, -5.73, 40.11], [1.41, -8.22, 40.03], [0.24, -6.84, 40.02], [-4.6, -5.93, 39.54], [-1.44, -9.14, 39.54], [-4.11, -9.42, 38.66], [-3.23, -6.79, 38.66], [-1.91, -5.64, 38.67], [0.35, -5.01, 38.62], [-2.79, -8.39, 38.65], [-0.37, -6.23, 38.66], [-5.61, -8.79, 38.67], [-1.42, -9.14, 37.77], [-4.61, -5.93, 37.77], [0.24, -6.86, 37.29], [1.41, -8.23, 37.28], [-2.9, -5.73, 37.24], [-3.12, -9.35, 37.23], [-0.3, -8.42, 36.75], [-5.73, -6.65, 36.75], [-0.77, -6.92, 35.86], [1.1, -9.28, 35.86], [-5.24, -8.14, 35.86], [-2.95, -7.52, 35.86], [0.56, -5.91, 35.86], [-3.71, -8.72, 35.86], [-2.26, -6.29, 35.86], [-5.73, -6.65, 34.97], [-0.3, -8.42, 34.97], [-3.12, -9.35, 34.49], [-2.9, -5.73, 34.48], [1.41, -8.22, 34.43], [0.24, -6.86, 34.42], [-4.62, -5.93, 33.95], [-1.42, -9.14, 33.95], [-4.12, -9.41, 33.05], [-3.21, -6.79, 33.05], [-1.89, -5.65, 33.05], [0.4, -5.03, 33.06], [-2.79, -8.4, 33.05], [-0.36, -6.23, 33.05], [-5.61, -8.78, 33.05], [-1.42, -9.14, 32.16], [-4.61, -5.93, 32.16], [0.24, -6.86, 31.69], [1.41, -8.23, 31.67], [-2.9, -5.73, 31.63], [-3.12, -9.35, 31.62], [-0.3, -8.42, 31.14], [-5.73, -6.65, 31.14], [-0.76, -6.93, 30.23], [1.08, -9.28, 30.24], [-5.26, -8.13, 30.24], [-3.02, -7.49, 30.29], [0.57, -5.9, 30.24], [-3.73, -8.71, 30.26], [-2.25, -6.31, 30.25], [-5.74, -6.66, 29.33], [-0.29, -8.41, 29.33], [-3.08, -9.31, 28.91], [-2.93, -5.75, 28.89], [1.39, -8.24, 28.78], [0.24, -6.84, 28.76], [-4.61, -5.95, 28.31], [-1.42, -9.13, 28.31], [-4.16, -9.5, 27.54], [-3.21, -6.77, 27.4], [-1.87, -5.57, 27.52], [0.34, -4.95, 27.2], [-2.79, -8.41, 27.43], [-0.4, -6.1, 27.52], [-5.61, -8.98, 27.57], [-1.44, -9.21, 26.5], [-4.58, -5.85, 26.47], [-2.81, -5.54, 26.09], [-3.24, -9.46, 26.08], [-0.67, -1.92, 42.76], [0.37, -3.16, 42.77], [-1.15, -3.41, 42.25], [-6.81, -1.66, 42.23], [-1.79, -1.94, 41.46], [0.15, -4.32, 41.46], [-6.16, -3.17, 41.47], [-3.97, -2.55, 41.73], [-0.42, -0.9, 41.44], [-4.71, -3.69, 41.37], [-3.23, -1.41, 41.37], [-6.68, -1.65, 40.53], [-1.26, -3.45, 40.53], [-4.07, -4.37, 40.12], [-3.87, -0.75, 40.11], [0.45, -3.24, 40.03], [-0.72, -1.86, 40.02], [-5.55, -0.95, 39.54], [-2.4, -4.16, 39.54], [-5.07, -4.44, 38.66], [-4.19, -1.81, 38.66], [-2.87, -0.66, 38.67], [-0.61, -0.03, 38.62], [-3.75, -3.41, 38.65], [-1.33, -1.25, 38.66], [-6.57, -3.81, 38.67], [-2.38, -4.16, 37.77], [-5.57, -0.95, 37.77], [-0.72, -1.88, 37.29], [0.45, -3.24, 37.28], [-3.86, -0.75, 37.24], [-4.08, -4.37, 37.23], [-1.26, -3.44, 36.75], [-6.69, -1.67, 36.75], [-1.73, -1.94, 35.86], [0.14, -4.3, 35.86], [-6.2, -3.16, 35.86], [-3.91, -2.54, 35.86], [-0.4, -0.93, 35.86], [-4.67, -3.74, 35.86], [-3.22, -1.31, 35.86], [-6.69, -1.67, 34.97], [-1.26, -3.44, 34.97], [-4.07, -4.37, 34.49], [-3.86, -0.75, 34.48], [0.45, -3.24, 34.43], [-0.72, -1.88, 34.42], [-5.57, -0.95, 33.95], [-2.38, -4.16, 33.95], [-5.08, -4.43, 33.05], [-4.17, -1.81, 33.05], [-2.85, -0.67, 33.05], [-0.56, -0.05, 33.06], [-3.75, -3.42, 33.05], [-1.31, -1.24, 33.05], [-6.57, -3.8, 33.05], [-2.38, -4.16, 32.16], [-5.57, -0.95, 32.16], [-0.72, -1.88, 31.69], [0.45, -3.24, 31.67], [-3.86, -0.75, 31.63], [-4.08, -4.37, 31.62], [-1.26, -3.44, 31.14], [-6.69, -1.67, 31.14], [-1.72, -1.95, 30.26], [0.13, -4.31, 30.24], [-6.23, -3.16, 30.25], [-3.98, -2.52, 30.3], [-0.4, -0.92, 30.26], [-4.7, -3.74, 30.28], [-3.21, -1.33, 30.27], [-6.73, -1.67, 29.4], [-1.23, -3.44, 29.41], [-4.1, -4.39, 28.95], [-3.85, -0.72, 28.94], [0.45, -3.24, 28.78], [-0.74, -1.9, 28.79], [-5.56, -0.96, 28.47], [-2.39, -4.13, 28.48], [-5.08, -4.39, 27.47], [-4.22, -1.83, 27.63], [-2.87, -0.7, 27.47], [-0.61, -0.15, 27.2], [-3.75, -3.39, 27.62], [-1.42, -1.27, 27.52], [-6.53, -3.81, 27.45], [-2.41, -3.96, 26.77], [-5.57, -1.08, 26.79], [-4.0, -1.01, 26.13], [-3.95, -4.19, 26.17]], "relaxed_positions_A": [[-3.83, -6.64, 7.63], [-1.92, -5.53, 8.38], [-3.83, -4.43, 9.18], [-1.92, -5.53, 10.7], [-3.84, -4.43, 11.5], [-3.83, -6.64, 12.27], [-3.83, -4.43, 13.83], [-3.83, -6.64, 14.62], [-1.92, -5.53, 15.4], [-3.83, -6.64, 16.97], [-1.92, -5.53, 17.75], [-3.83, -4.43, 18.53], [-1.93, -5.51, 20.14], [-3.86, -4.41, 20.91], [-3.89, -6.65, 21.69], [-3.94, -4.43, 23.34], [-3.89, -6.71, 23.88], [-2.08, -5.74, 24.91], [-5.75, -3.32, 7.63], [-3.83, -2.21, 8.38], [-5.75, -1.11, 9.18], [-3.83, -2.21, 10.7], [-5.75, -1.1, 11.5], [-5.75, -3.32, 12.27], [-5.75, -1.11, 13.83], [-5.75, -3.32, 14.62], [-3.83, -2.21, 15.4], [-5.75, -3.32, 16.97], [-3.83, -2.21, 17.75], [-5.75, -1.11, 18.53], [-3.82, -2.26, 20.14], [-5.76, -1.13, 20.83], [-5.81, -3.32, 21.77], [-5.68, -1.09, 23.26], [-5.75, -3.25, 24.15], [-3.64, -1.79, 25.0], [0.0, -6.64, 7.63], [-5.75, -5.53, 8.38], [0.0, -4.43, 9.18], [-5.75, -5.53, 10.7], [-0.0, -4.43, 11.5], [0.0, -6.64, 12.27], [0.0, -4.43, 13.83], [0.0, -6.64, 14.62], [-5.75, -5.53, 15.4], [0.0, -6.64, 16.97], [-5.75, -5.53, 17.75], [0.0, -4.43, 18.53], [-5.75, -5.51, 20.12], [0.02, -4.47, 20.92], [0.03, -6.61, 21.7], [0.14, -4.61, 23.61], [0.01, -6.7, 24.29], [-5.52, -6.22, 25.46], [-1.91, -3.32, 7.63], [0.0, -2.21, 8.38], [-1.92, -1.11, 9.18], [0.0, -2.21, 10.7], [-1.92, -1.1, 11.5], [-1.92, -3.32, 12.27], [-1.92, -1.11, 13.83], [-1.92, -3.32, 14.62], [0.0, -2.21, 15.4], [-1.92, -3.32, 16.97], [0.0, -2.21, 17.75], [-1.92, -1.11, 18.53], [-0.01, -2.24, 20.1], [-1.88, -1.13, 20.84], [-1.86, -3.34, 21.85], [-1.9, -0.95, 23.22], [-1.88, -3.28, 24.09], [-0.02, -2.19, 24.6], [-1.91, -9.96, 7.63], [0.0, -8.85, 8.38], [-1.92, -7.75, 9.18], [0.0, -8.85, 10.7], [-1.92, -7.75, 11.5], [-3.83, -0.0, 12.27], [-1.92, -7.75, 13.83], [-1.92, -9.96, 14.62], [0.0, -8.85, 15.4], [-1.92, -9.96, 16.97], [0.0, -8.85, 17.75], [-1.92, -7.75, 18.53], [0.03, -8.85, 20.1], [-1.9, -7.7, 20.82], [-1.91, -9.95, 21.55], [-1.89, -7.72, 23.16], [-1.88, -9.86, 23.72], [-0.67, -8.67, 25.49], [-5.75, -9.96, 7.63], [-3.83, -8.85, 8.38], [-5.75, -7.75, 9.18], [-3.83, -8.85, 10.7], [-5.75, -7.75, 11.5], [-7.67, -0.0, 12.27], [-5.75, -7.75, 13.83], [-5.75, -9.96, 14.62], [-3.83, -8.85, 15.4], [-5.75, -9.96, 16.97], [-3.83, -8.85, 17.75], [-5.75, -7.75, 18.53], [-3.85, -8.84, 20.09], [-5.79, -7.75, 20.86], [-7.61, -0.04, 21.69], [-5.87, -7.86, 23.35], [-7.6, -0.11, 23.97], [-3.74, -8.88, 24.94], [0.29, -6.89, 42.8], [1.33, -8.13, 42.81], [-0.19, -8.38, 42.29], [-5.86, -6.64, 42.27], [-0.84, -6.91, 41.51], [1.1, -9.29, 41.5], [-5.2, -8.14, 41.51], [-3.01, -7.52, 41.77], [0.54, -5.87, 41.48], [-3.75, -8.66, 41.41], [-2.27, -6.38, 41.41], [-5.72, -6.63, 40.57], [-0.31, -8.42, 40.57], [-3.12, -9.34, 40.16], [-2.92, -5.72, 40.15], [1.41, -8.21, 40.08], [0.24, -6.84, 40.06], [-4.6, -5.92, 39.58], [-1.44, -9.13, 39.58], [-4.12, -9.41, 38.71], [-3.23, -6.79, 38.7], [-1.91, -5.64, 38.71], [0.34, -5.0, 38.66], [-2.79, -8.38, 38.69], [-0.38, -6.22, 38.7], [-5.61, -8.78, 38.71], [-1.42, -9.13, 37.81], [-4.62, -5.93, 37.81], [0.24, -6.85, 37.33], [1.41, -8.22, 37.32], [-2.9, -5.73, 37.28], [-3.12, -9.34, 37.27], [-0.31, -8.41, 36.79], [-5.74, -6.64, 36.79], [-0.77, -6.91, 35.9], [1.1, -9.27, 35.9], [-5.25, -8.13, 35.9], [-2.96, -7.52, 35.9], [0.56, -5.91, 35.9], [-3.71, -8.71, 35.9], [-2.26, -6.28, 35.9], [-5.74, -6.64, 35.01], [-0.3, -8.42, 35.01], [-3.12, -9.34, 34.53], [-2.91, -5.73, 34.52], [1.41, -8.22, 34.48], [0.23, -6.85, 34.46], [-4.62, -5.92, 33.99], [-1.42, -9.13, 33.99], [-4.13, -9.4, 33.1], [-3.21, -6.78, 33.1], [-1.89, -5.64, 33.1], [0.4, -5.03, 33.1], [-2.8, -8.4, 33.1], [-0.36, -6.22, 33.1], [-5.62, -8.77, 33.1], [-1.42, -9.13, 32.21], [-4.62, -5.93, 32.2], [0.24, -6.85, 31.73], [1.41, -8.22, 31.72], [-2.9, -5.73, 31.67], [-3.12, -9.34, 31.66], [-0.31, -8.41, 31.19], [-5.74, -6.64, 31.18], [-0.75, -6.93, 30.26], [1.07, -9.27, 30.28], [-5.27, -8.11, 30.27], [-3.01, -7.48, 30.31], [0.59, -5.89, 30.28], [-3.73, -8.7, 30.3], [-2.25, -6.3, 30.29], [-5.75, -6.64, 29.36], [-0.3, -8.41, 29.36], [-3.11, -9.34, 28.95], [-2.93, -5.74, 28.92], [1.39, -8.22, 28.81], [0.24, -6.83, 28.78], [-4.62, -5.94, 28.32], [-1.44, -9.12, 28.33], [-4.19, -9.53, 27.58], [-3.21, -6.78, 27.42], [-1.85, -5.56, 27.56], [0.35, -4.9, 27.16], [-2.79, -8.44, 27.45], [-0.37, -6.06, 27.54], [-5.63, -8.96, 27.57], [-1.43, -9.24, 26.51], [-4.61, -5.82, 26.47], [-2.8, -5.54, 26.12], [-3.25, -9.48, 26.11], [-0.67, -1.91, 42.8], [0.37, -3.15, 42.81], [-1.15, -3.4, 42.29], [-6.81, -1.66, 42.27], [-1.8, -1.93, 41.51], [0.14, -4.31, 41.5], [-6.16, -3.16, 41.51], [-3.97, -2.54, 41.77], [-0.42, -0.89, 41.48], [-4.71, -3.68, 41.41], [-3.23, -1.4, 41.41], [-6.68, -1.64, 40.57], [-1.27, -3.44, 40.57], [-4.08, -4.36, 40.16], [-3.88, -0.74, 40.15], [0.45, -3.23, 40.08], [-0.72, -1.86, 40.06], [-5.56, -0.94, 39.58], [-2.4, -4.15, 39.58], [-5.07, -4.43, 38.71], [-4.19, -1.8, 38.7], [-2.87, -0.66, 38.71], [-0.62, -0.02, 38.66], [-3.75, -3.4, 38.69], [-1.34, -1.24, 38.7], [-6.57, -3.8, 38.71], [-2.38, -4.15, 37.81], [-5.58, -0.95, 37.81], [-0.72, -1.87, 37.33], [0.45, -3.24, 37.32], [-3.86, -0.75, 37.28], [-4.08, -4.36, 37.27], [-1.26, -3.43, 36.79], [-6.7, -1.66, 36.79], [-1.73, -1.93, 35.9], [0.14, -4.29, 35.9], [-6.2, -3.15, 35.9], [-3.92, -2.54, 35.9], [-0.4, -0.93, 35.9], [-4.67, -3.73, 35.9], [-3.22, -1.3, 35.9], [-6.7, -1.66, 35.01], [-1.26, -3.44, 35.01], [-4.08, -4.36, 34.53], [-3.86, -0.75, 34.52], [0.45, -3.24, 34.48], [-0.72, -1.87, 34.46], [-5.58, -0.94, 33.99], [-2.38, -4.15, 33.99], [-5.08, -4.42, 33.1], [-4.17, -1.8, 33.1], [-2.85, -0.66, 33.1], [-0.56, -0.05, 33.1], [-3.75, -3.42, 33.1], [-1.32, -1.24, 33.1], [-6.57, -3.79, 33.1], [-2.38, -4.15, 32.21], [-5.58, -0.95, 32.2], [-0.72, -1.87, 31.73], [0.45, -3.24, 31.72], [-3.86, -0.75, 31.67], [-4.08, -4.36, 31.66], [-1.26, -3.43, 31.19], [-6.7, -1.66, 31.18], [-1.71, -1.95, 30.3], [0.13, -4.29, 30.28], [-6.23, -3.14, 30.29], [-3.97, -2.51, 30.32], [-0.39, -0.91, 30.3], [-4.7, -3.72, 30.32], [-3.2, -1.32, 30.32], [-6.74, -1.65, 29.45], [-1.24, -3.45, 29.44], [-4.11, -4.4, 28.99], [-3.85, -0.72, 28.98], [0.45, -3.22, 28.83], [-0.74, -1.9, 28.82], [-5.56, -0.97, 28.52], [-2.4, -4.13, 28.52], [-5.1, -4.38, 27.49], [-4.21, -1.84, 27.67], [-2.87, -0.7, 27.51], [-0.62, -0.13, 27.16], [-3.74, -3.39, 27.68], [-1.41, -1.26, 27.54], [-6.53, -3.73, 27.46], [-2.43, -3.97, 26.83], [-5.6, -1.13, 26.84], [-4.01, -1.04, 26.14], [-3.93, -4.19, 26.21]], "largest_force_eV_per_A": 0.063}, "notes_on_the_results": {"warnings": ["The slab of B₄C carries a field, by which its levels are put 0.23 eV higher at the interface than in its middle. The values are less sure for that.", "Alone, the slab of B₄C has states deep in its gap, as a face that isn't fully reconstructed does. Its bare levels, the dipole and the work may therefore be far from a real surface's, and so may the line-up where the crystals hardly bond.", "The joined cell has next to no gap in r²SCAN, so the offsets depend on how the states there are filled."]}, "run_times": ["structure search with the learned potential PET-MAD and D3 (288 atoms): 1,173 s on 16 vCPUs (AMD EPYC).", "r²SCAN+rVV10 potentials and edges of a bulk crystal in our DFT code (3 atoms): 14 s on 16 vCPUs (AMD EPYC).", "HSE06 band edges of a bulk crystal in our DFT code (3 atoms): 74 s on 16 vCPUs (AMD EPYC).", "r²SCAN+rVV10 potentials and edges of a bulk crystal in our DFT code (15 atoms): 5 s on 16 vCPUs (AMD EPYC).", "HSE06 band edges of a bulk crystal in our DFT code (15 atoms): 6 s on 16 vCPUs (AMD EPYC).", "r²SCAN+rVV10 relaxation of a slab in our DFT code, 5 runs (108 to 288 atoms): 375 to 11,578 s each on 16 vCPUs (AMD EPYC).", "r²SCAN+rVV10 single point of a slab in our DFT code, 3 runs (108 to 288 atoms): 745 to 6,424 s each on 16 vCPUs (AMD EPYC, Intel Xeon).", "r²SCAN+rVV10 relaxation of a slab in our DFT code, 2 runs (180 atoms): 151 s each on 16 vCPUs (AMD EPYC).", "r²SCAN+rVV10 single point of a slab in our DFT code, 2 runs (180 atoms): 40 to 43 s each on 16 vCPUs (AMD EPYC)."]}